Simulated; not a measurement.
{"formula": "Ba5ScTi4O15", "space_group": "Cm", "property": "Bader charges", "method": {"name": "r²SCAN, with Bader's analysis of the density", "program": "our DFT code", "known_error": "In our tests on over 100 crystals, our DFT code's and VASP's mean charges of an element differed by 0.01 e in the median, and by about 0.3 e at most, in perchlorates, where our DFT code's match a calculation with all the electrons."}, "notes": ["Sites are numbered by element in the order of the structure's list, and are given only where an element's atoms differ by 0.05 e or more.", "A Bader charge is not an oxidation state: in a salt it's usually smaller, and in an alloy it also counts how the atoms share the space.", "Our own script averages the atoms' charges, and gives any maximum of the density on a bond between two like atoms of a non-metal or metalloid to those atoms.", "Electrons between the atoms, as in an electride, count as an atom's unless the density has a maximum there.", "The remaining notes are on the crystal's structure and ground state.", "Without a U, r²SCAN can turn an insulating oxide or halide with moments into a metal.", "r²SCAN can give a metal moments that are too large, or that the real one lacks, and can choose the wrong order."], "caution": "The crystal's structure or ground state is in some doubt; see the notes after the results.", "structure": {"cell": {"a": 28.429, "b": 5.679, "c": 4.127, "beta": 90.08}, "sites": [["Ba", "2a", 0, 0, 0], ["Ba", "2a", 0.1991, 0, 0.9861], ["Ba", "2a", 0.3995, 0, 0.9973], ["Ba", "2a", 0.6, 0, 0.9905], ["Ba", "2a", 0.7991, 0, 0.9869], ["Sc", "2a", 0.8995, 0, 0.4964], ["Ti", "2a", 0.0992, 0, 0.4639], ["Ti", "2a", 0.2998, 0, 0.4665], ["Ti", "2a", 0.4992, 0, 0.5278], ["Ti", "2a", 0.7, 0, 0.4657], ["O", "2a", 0.1003, 0, 0.021], ["O", "2a", 0.297, 0, 0.0204], ["O", "2a", 0.5019, 0, 0.9766], ["O", "2a", 0.6989, 0, 0.024], ["O", "2a", 0.8996, 0, 0.9967], ["O", "4b", 0.0519, 0.247, 0.4976], ["O", "4b", 0.1495, 0.2501, 0.5064], ["O", "4b", 0.2473, 0.253, 0.507], ["O", "4b", 0.3457, 0.2389, 0.5023], ["O", "4b", 0.4534, 0.239, 0.4924]], "relaxed_in": "r²SCAN", "starting_structure": "a guess, made by putting other elements into another crystal's structure, and relaxing or resizing it with learned potentials"}, "values": {"mean_charges_e": {"Ba": 1.58, "Sc": 2.08, "Ti": 2.3, "O": -1.28}, "charges_of_unlike_sites_e": {"O1": -1.26, "O2": -1.26, "O3": -1.26, "O4": -1.26, "O5": -1.36, "O6": -1.27, "O7": -1.26, "O8": -1.27, "O9": -1.29, "O10": -1.29}, "mean_basin_volumes_Å3": {"Ba": 21.0, "Sc": 8.2, "Ti": 7.1, "O": 12.8}}, "ground_state": {"method": "r²SCAN", "program": "our DFT code", "energy_above_hull_meV_per_atom": 19, "magnetic_order": "ferromagnetic", "kind_of_order_is_decided_in_this_method": false}, "notes_on_the_results": {"notes": ["The remaining notes are on the crystal's structure and ground state.", "The magnetic order is undecided, since the lowest states are too close to rank with confidence.", "The ground state's Fermi level lies about 0.4 eV below a gap of about 2.5 eV, with 1 hole between them for every 25 atoms. A functional without exact exchange, or a high symmetry, can spread out a carrier that the real crystal traps."]}, "run_times": {"this_property": ["Our DFT code, r²SCAN single point with Bader charges (25 atoms, 288 k-points, spin-polarised): 2.9 min on 16 vCPUs (AMD EPYC)."]}}